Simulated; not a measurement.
{"material": "Fdd2 Ba₃P₄(110) on Fm-3m MgO(100)", "family": "junctions of semiconductors and insulators", "design": {"substrate": "MgO", "film": "Ba3P4", "fit": 1}, "method": "One abrupt interface between two stoichiometric slabs in vacuum, at 0 K, with the film strained to the substrate. Indices are on the axes of each space group's standard setting. Each crystal was relaxed beforehand in r²SCAN+rVV10 in VASP. The learned potential PET-MAD ranked its faces and endings, and with D3 chose the arrangement, and but for magnetic metals and some other magnets set the film's thinning and inner displacements and each slab's far face, which DFT holds as they are. r²SCAN+rVV10 in our DFT code (PAW, 480 eV, dipole correction) relaxed up to 6 Å on each side of the interface, and the same atoms of each slab alone, for up to three pairs of endings. The values are those of the pair with the highest work of separation less the cost of its two cuts, which is the potential's less what the bare slabs gain in DFT. Band edges are those of the unstrained bulk crystals in HSE06, plus any spin–orbit shift from r²SCAN in VASP, lined up by the atoms' potentials in each slab's middle, and followed to the interface along any field there.", "check_against_measurements": {"summary": "The valence offsets were compared with published measurements on 103 pairs, whatever face was measured, and the conduction offsets on 40, many of them derived from measured gaps. They were 0.91 and 0.93 eV off (root mean square). Half of the valence offsets were within 0.38 eV, but 19 missed by over 1 eV, and the worst by 3.9 eV. Sorted afterwards, those with a face that is said to be made neutral by a partly filled plane, or with a warning of a field, did no better than predicting no change, and those with a gap of over 6 eV were about 1.2 eV off. The work and the dipole are unchecked. About a fifth of the library was added after this comparison: most of its magnets, ordered alloys and semimetals, every crystal of over 24 atoms, and those with Pr, Nd or a noble gas.", "properties": {"valence offset": {"bar": "missed, with a mean error in a change of 0.92 eV, against a bar of 0.35 and 1.76 for predicting no change", "least_change_taken_as_resolved": "0.95 eV"}, "conduction offset": {"bar": "missed, with a mean error in a change of 0.70 eV, against a bar of 0.35 and 1.42 for predicting no change", "least_change_taken_as_resolved": "0.95 eV"}}}, "known_limit": "Our DFT code often warns that a k-mesh, which is shifted off Γ, lacks the crystal's symmetry. For 107 bulk crystals with that warning, the HSE06 gaps were within 0.1 eV of VASP's. Its effect on the slabs is untested.", "warnings": ["Nothing tests whether the two crystals would react, or whether this interface could be grown. Other faces, endings or oxygen contents can give very different values."], "substrate": {"formula": "MgO", "space_group": "Fm-3m", "lattice_lengths_A": [4.185, 4.185, 4.185], "face": "(100)", "cells_in_the_ending": 1, "outer_planes_before_relaxing": "MgO, MgO at 2.1 Å", "hse06_gap_eV": 6.69, "r2scan_rvv10_gap_without_spin_orbit_coupling_eV": 5.78, "spin_orbit_coupling_included": false, "bare_ionisation_energy_eV": 6.3, "bare_electron_affinity_eV": -0.39}, "film": {"formula": "Ba3P4", "space_group": "Fdd2", "lattice_lengths_A": [14.824, 18.217, 6.184], "face": "(110)", "cells_in_the_ending": 1, "outer_planes_before_relaxing": "P, Ba₂ at 0.7 Å, P₃ at 1.8 Å, Ba₂ at 2.6 Å", "note": "The lattice lengths are the unstrained crystal's, and the bare levels the strained film's.", "hse06_gap_eV": 1.07, "r2scan_rvv10_gap_without_spin_orbit_coupling_eV": 0.64, "spin_orbit_coupling_included": true, "bare_ionisation_energy_eV": 3.39, "bare_electron_affinity_eV": 2.32}, "fit": "1 cell of Ba₃P₄(110) on 8 of MgO(100), with [001] along [011], in 70.0 Å² and 200 atoms; the film is strained by +0.8% and −4.3% in the plane and +1.4% along its normal", "values": {"valence_offset_eV": 3.01, "conduction_offset_eV": -2.62, "work_of_separation_J_per_m2": 0.45, "shortest_distance_across_A": 2.73, "interface_dipole_eV": 0.1, "alignment": "straddling (type I), with the lower conduction edge in Ba₃P₄ and the higher valence edge in Ba₃P₄"}, "standard_errors": {}, "definitions": {"valence_offset_eV": "The film's valence edge less the substrate's.", "conduction_offset_eV": "The film's conduction edge less the substrate's.", "work_of_separation_J_per_m2": "The energy to part the interface into two relaxed slabs, with the film still strained.", "shortest_distance_across_A": "The shortest distance between an atom of the substrate and one of the film.", "interface_dipole_eV": "How far joining raises the film's levels against the substrate's, from where a common vacuum level puts them."}, "search": ["the learned potential PET-MAD, with D3's dispersion, relaxed 32 placings, and has a work of separation of 0.47 J/m² for this one", "MgO ends, before relaxing and in one cell of its face, in MgO, MgO at 2.1 Å", "Ba₃P₄ ends, before relaxing and in one cell of its face, in P, Ba₂ at 0.7 Å, P₃ at 1.8 Å, Ba₂ at 2.6 Å"], "other_endings": [], "bonding": "shortest distance across 2.73 Å (P–O, the film's atom first); contacts within 1.17 times their covalent radii and 0.7 Å of both atoms' shortest: P–Mg 1.4 per nm² at 2.83 Å, Ba–O 2.9 per nm² at 2.96 Å, Ba–Mg 5.7 per nm² at 3.42–3.52 Å", "structure": {"cell_A": [[5.918, 0.0, 0.0], [0.0, 11.836, 0.0], [0.0, 0.0, 56.0]], "symbols": "Mg O Mg O Mg O Mg O Mg O Mg O Mg O Mg O Mg O Mg O Mg O Mg O Mg O Mg O Mg O Mg O Mg O Mg O Mg O Mg O Mg O Mg O Mg O Mg O Mg O Mg O Mg O Mg O Mg O Mg O Mg O Mg O Mg O Mg O Mg O Mg O Mg O Mg O Mg O Mg O Mg O Mg O Mg O Mg O Mg O Mg O Mg O Mg O Mg O Mg O Mg O Mg O Mg O Mg O Mg O Mg O Mg O Mg O Mg O Mg O Mg O Mg O Mg O Mg O Mg O Mg O Mg O Mg O Mg O Mg O Mg O Mg O P Ba Ba P P P Ba Ba P P P Ba Ba P P Ba Ba P P P Ba Ba P P P Ba Ba P P Ba Ba P P P Ba Ba P P P Ba Ba P P Ba Ba P P P Ba Ba P P P Ba Ba P", "substrate_atoms": 144, "positions_from_the_learned_potential_A": [[5.92, 11.84, 7.1], [1.48, 1.48, 7.09], [1.48, 1.48, 9.19], [5.92, 11.84, 9.21], [2.96, 2.96, 11.29], [1.48, 1.48, 11.3], [1.48, 1.48, 13.39], [0.0, 2.96, 13.39], [0.0, 0.0, 15.48], [1.48, 1.48, 15.48], [1.48, 1.48, 17.57], [2.96, 0.0, 17.57], [0.0, 0.0, 19.67], [1.48, 1.49, 19.66], [1.48, 1.47, 21.77], [0.0, 0.02, 21.75], [0.01, 11.75, 23.9], [1.47, 1.48, 23.93], [5.92, 2.96, 7.1], [1.48, 4.44, 7.09], [1.48, 4.44, 9.19], [5.92, 2.96, 9.21], [2.96, 5.92, 11.29], [1.48, 4.44, 11.3], [1.48, 4.44, 13.39], [0.0, 5.92, 13.39], [0.0, 2.96, 15.48], [1.48, 4.44, 15.48], [1.48, 4.44, 17.57], [2.96, 2.96, 17.57], [0.0, 2.96, 19.67], [1.48, 4.44, 19.67], [1.49, 4.45, 21.77], [0.0, 2.96, 21.76], [0.01, 2.98, 23.82], [1.48, 4.45, 23.88], [5.92, 5.92, 7.1], [1.48, 7.4, 7.09], [1.48, 7.4, 9.19], [5.92, 5.92, 9.21], [2.96, 8.88, 11.29], [1.48, 7.4, 11.3], [1.48, 7.4, 13.39], [0.0, 8.88, 13.39], [0.0, 5.92, 15.48], [1.48, 7.4, 15.48], [1.48, 7.4, 17.57], [2.96, 5.92, 17.57], [0.0, 5.92, 19.67], [1.48, 7.39, 19.65], [1.48, 7.4, 21.78], [0.01, 5.92, 21.75], [5.9, 5.91, 23.81], [1.47, 7.39, 24.0], [5.92, 8.88, 7.1], [1.48, 10.36, 7.09], [1.48, 10.36, 9.19], [5.92, 8.88, 9.21], [2.96, 11.84, 11.29], [1.48, 10.36, 11.3], [1.48, 10.36, 13.39], [5.92, 11.84, 13.39], [0.0, 8.88, 15.48], [1.48, 10.36, 15.48], [1.48, 10.36, 17.57], [2.96, 8.88, 17.57], [0.0, 8.87, 19.67], [1.48, 10.36, 19.65], [1.49, 10.35, 21.75], [0.01, 8.86, 21.74], [5.91, 8.93, 23.91], [1.53, 10.35, 23.77], [2.96, 11.84, 7.1], [4.44, 1.48, 7.09], [4.44, 1.48, 9.19], [2.96, 11.84, 9.21], [5.92, 2.96, 11.29], [4.44, 1.48, 11.3], [4.44, 1.48, 13.39], [2.96, 2.96, 13.39], [2.96, 0.0, 15.48], [4.44, 1.48, 15.48], [4.44, 1.48, 17.57], [5.92, 0.0, 17.57], [2.96, 0.01, 19.67], [4.44, 1.49, 19.66], [4.44, 1.47, 21.77], [2.96, 0.03, 21.73], [2.96, 11.81, 23.84], [4.45, 1.49, 24.01], [2.96, 2.96, 7.1], [4.44, 4.44, 7.09], [4.44, 4.44, 9.19], [2.96, 2.96, 9.21], [5.92, 5.92, 11.29], [4.44, 4.44, 11.3], [4.44, 4.44, 13.39], [2.96, 5.92, 13.39], [2.96, 2.96, 15.48], [4.44, 4.44, 15.48], [4.44, 4.44, 17.57], [5.92, 2.96, 17.57], [2.96, 2.96, 19.67], [4.44, 4.44, 19.67], [4.43, 4.45, 21.77], [2.96, 2.95, 21.77], [2.96, 2.97, 23.87], [4.45, 4.43, 23.85], [2.96, 5.92, 7.1], [4.44, 7.4, 7.09], [4.44, 7.4, 9.19], [2.96, 5.92, 9.21], [5.92, 8.88, 11.29], [4.44, 7.4, 11.3], [4.44, 7.4, 13.39], [2.96, 8.88, 13.39], [2.96, 5.92, 15.48], [4.44, 7.4, 15.48], [4.44, 7.4, 17.57], [5.92, 5.92, 17.57], [2.96, 5.92, 19.67], [4.44, 7.39, 19.65], [4.44, 7.4, 21.77], [2.95, 5.92, 21.77], [2.98, 5.93, 23.96], [4.45, 7.4, 23.85], [2.96, 8.88, 7.1], [4.44, 10.36, 7.09], [4.44, 10.36, 9.19], [2.96, 8.88, 9.21], [5.92, 11.84, 11.29], [4.44, 10.36, 11.3], [4.44, 10.36, 13.39], [2.96, 11.84, 13.39], [2.96, 8.88, 15.48], [4.44, 10.36, 15.48], [4.44, 10.36, 17.57], [5.92, 8.88, 17.57], [2.96, 8.87, 19.66], [4.44, 10.36, 19.65], [4.44, 10.35, 21.72], [2.95, 8.85, 21.73], [2.98, 8.89, 23.85], [4.4, 10.37, 23.7], [2.32, 7.22, 48.91], [2.2, 4.2, 48.16], [3.56, 9.97, 48.21], [3.61, 6.88, 47.19], [0.72, 11.02, 47.23], [1.98, 1.01, 47.31], [4.99, 1.47, 45.98], [0.59, 7.65, 46.35], [2.03, 2.46, 45.47], [0.6, 4.17, 45.51], [3.53, 8.28, 45.32], [3.59, 5.19, 44.35], [2.1, 11.12, 44.29], [2.14, 7.92, 43.62], [5.1, 0.13, 43.11], [5.07, 8.74, 42.45], [0.64, 2.9, 42.37], [0.54, 11.61, 41.4], [3.63, 3.86, 41.35], [4.98, 5.62, 41.33], [2.03, 6.39, 40.45], [3.51, 0.46, 40.45], [4.97, 7.14, 39.58], [3.63, 8.91, 39.55], [0.54, 1.16, 39.5], [0.64, 9.86, 38.53], [5.07, 4.03, 38.45], [5.1, 0.8, 37.79], [2.14, 4.84, 37.28], [2.11, 1.62, 36.62], [3.6, 7.62, 36.54], [3.5, 4.49, 35.57], [0.67, 8.58, 35.52], [2.02, 10.34, 35.5], [4.99, 11.1, 34.62], [0.55, 5.18, 34.62], [2.02, 0.02, 33.75], [0.67, 1.78, 33.72], [3.5, 5.87, 33.67], [3.6, 2.74, 32.7], [2.11, 8.74, 32.62], [2.14, 5.51, 31.96], [5.07, 9.46, 31.49], [5.04, 6.3, 30.72], [0.61, 0.41, 30.75], [0.57, 9.1, 29.81], [3.55, 1.43, 29.58], [4.98, 3.14, 29.63], [2.03, 4.1, 29.06], [3.55, 9.79, 28.76], [4.98, 4.54, 27.75], [3.67, 6.32, 27.65], [0.65, 10.51, 28.01], [0.67, 7.4, 26.96], [5.27, 1.42, 26.96], [5.26, 10.2, 26.26]], "relaxed_positions_A": [[5.92, 11.84, 7.1], [1.48, 1.48, 7.09], [1.48, 1.48, 9.19], [5.92, 11.84, 9.21], [2.96, 2.96, 11.29], [1.48, 1.48, 11.3], [1.48, 1.48, 13.39], [0.0, 2.96, 13.39], [0.0, 0.0, 15.48], [1.48, 1.48, 15.48], [1.48, 1.48, 17.57], [2.96, 0.0, 17.57], [0.0, 0.0, 19.67], [1.48, 1.49, 19.67], [1.48, 1.47, 21.79], [-0.0, 0.02, 21.77], [0.01, 11.75, 23.91], [1.47, 1.48, 23.97], [5.92, 2.96, 7.1], [1.48, 4.44, 7.09], [1.48, 4.44, 9.19], [5.92, 2.96, 9.21], [2.96, 5.92, 11.29], [1.48, 4.44, 11.3], [1.48, 4.44, 13.39], [0.0, 5.92, 13.39], [0.0, 2.96, 15.48], [1.48, 4.44, 15.48], [1.48, 4.44, 17.57], [2.96, 2.96, 17.57], [0.0, 2.96, 19.67], [1.48, 4.43, 19.68], [1.49, 4.44, 21.78], [-0.0, 2.95, 21.78], [0.01, 2.99, 23.83], [1.48, 4.44, 23.91], [5.92, 5.92, 7.1], [1.48, 7.4, 7.09], [1.48, 7.4, 9.19], [5.92, 5.92, 9.21], [2.96, 8.88, 11.29], [1.48, 7.4, 11.3], [1.48, 7.4, 13.39], [0.0, 8.88, 13.39], [0.0, 5.92, 15.48], [1.48, 7.4, 15.48], [1.48, 7.4, 17.57], [2.96, 5.92, 17.57], [0.0, 5.92, 19.67], [1.48, 7.39, 19.67], [1.48, 7.4, 21.78], [0.01, 5.92, 21.77], [5.89, 5.9, 23.82], [1.46, 7.39, 24.05], [5.92, 8.88, 7.1], [1.48, 10.36, 7.09], [1.48, 10.36, 9.19], [5.92, 8.88, 9.21], [2.96, 11.84, 11.29], [1.48, 10.36, 11.3], [1.48, 10.36, 13.39], [5.92, 11.84, 13.39], [0.0, 8.88, 15.48], [1.48, 10.36, 15.48], [1.48, 10.36, 17.57], [2.96, 8.88, 17.57], [0.0, 8.87, 19.67], [1.48, 10.36, 19.67], [1.48, 10.35, 21.77], [0.01, 8.86, 21.76], [5.89, 8.93, 23.9], [1.51, 10.34, 23.8], [2.96, 11.84, 7.1], [4.44, 1.48, 7.09], [4.44, 1.48, 9.19], [2.96, 11.84, 9.21], [5.92, 2.96, 11.29], [4.44, 1.48, 11.3], [4.44, 1.48, 13.39], [2.96, 2.96, 13.39], [2.96, 0.0, 15.48], [4.44, 1.48, 15.48], [4.44, 1.48, 17.57], [5.92, 0.0, 17.57], [2.96, 0.01, 19.67], [4.44, 1.48, 19.67], [4.44, 1.47, 21.78], [2.96, 0.03, 21.76], [2.95, 11.8, 23.87], [4.45, 1.49, 24.06], [2.96, 2.96, 7.1], [4.44, 4.44, 7.09], [4.44, 4.44, 9.19], [2.96, 2.96, 9.21], [5.92, 5.92, 11.29], [4.44, 4.44, 11.3], [4.44, 4.44, 13.39], [2.96, 5.92, 13.39], [2.96, 2.96, 15.48], [4.44, 4.44, 15.48], [4.44, 4.44, 17.57], [5.92, 2.96, 17.57], [2.96, 2.96, 19.67], [4.44, 4.44, 19.68], [4.43, 4.44, 21.78], [2.96, 2.95, 21.79], [2.95, 2.97, 23.88], [4.44, 4.43, 23.87], [2.96, 5.92, 7.1], [4.44, 7.4, 7.09], [4.44, 7.4, 9.19], [2.96, 5.92, 9.21], [5.92, 8.88, 11.29], [4.44, 7.4, 11.3], [4.44, 7.4, 13.39], [2.96, 8.88, 13.39], [2.96, 5.92, 15.48], [4.44, 7.4, 15.48], [4.44, 7.4, 17.57], [5.92, 5.92, 17.57], [2.96, 5.92, 19.68], [4.44, 7.39, 19.67], [4.44, 7.4, 21.78], [2.95, 5.92, 21.79], [2.98, 5.92, 23.94], [4.45, 7.39, 23.88], [2.96, 8.88, 7.1], [4.44, 10.36, 7.09], [4.44, 10.36, 9.19], [2.96, 8.88, 9.21], [5.92, 11.84, 11.29], [4.44, 10.36, 11.3], [4.44, 10.36, 13.39], [2.96, 11.84, 13.39], [2.96, 8.88, 15.48], [4.44, 10.36, 15.48], [4.44, 10.36, 17.57], [5.92, 8.88, 17.57], [2.96, 8.87, 19.67], [4.44, 10.36, 19.67], [4.43, 10.35, 21.74], [2.95, 8.85, 21.75], [2.98, 8.89, 23.86], [4.4, 10.36, 23.72], [2.35, 7.19, 48.98], [2.22, 4.17, 48.23], [3.58, 9.95, 48.29], [3.64, 6.86, 47.26], [0.75, 11.0, 47.3], [2.01, 0.99, 47.38], [5.01, 1.45, 46.05], [0.61, 7.63, 46.42], [2.05, 2.44, 45.54], [0.62, 4.15, 45.58], [3.55, 8.26, 45.39], [3.62, 5.16, 44.42], [2.12, 11.1, 44.37], [2.17, 7.9, 43.69], [5.12, 0.1, 43.18], [5.09, 8.72, 42.52], [0.66, 2.88, 42.44], [0.56, 11.59, 41.47], [3.66, 3.84, 41.42], [5.0, 5.6, 41.4], [2.06, 6.36, 40.52], [3.53, 0.44, 40.52], [5.0, 7.12, 39.65], [3.66, 8.88, 39.62], [0.56, 1.14, 39.57], [0.66, 9.84, 38.61], [5.09, 4.0, 38.52], [5.12, 0.78, 37.86], [2.17, 4.82, 37.35], [2.13, 1.6, 36.69], [3.62, 7.6, 36.61], [3.52, 4.46, 35.64], [0.7, 8.56, 35.59], [2.04, 10.32, 35.57], [5.02, 11.08, 34.69], [0.57, 5.15, 34.69], [2.04, -0.0, 33.82], [0.7, 1.76, 33.79], [3.52, 5.85, 33.75], [3.62, 2.71, 32.78], [2.13, 8.72, 32.69], [2.17, 5.49, 32.03], [5.11, 9.45, 31.59], [5.06, 6.32, 30.79], [0.62, 0.42, 30.79], [0.6, 9.14, 29.87], [3.57, 1.47, 29.63], [5.01, 3.16, 29.65], [2.05, 4.13, 29.09], [3.58, 9.83, 28.87], [4.96, 4.58, 27.79], [3.71, 6.41, 27.79], [0.68, 10.51, 28.01], [0.68, 7.45, 26.9], [5.22, 1.45, 26.92], [5.24, 10.25, 26.32]], "largest_force_eV_per_A": 0.015}, "run_times": ["structure search with the learned potential PET-MAD and D3 (200 atoms): 281 s on 16 vCPUs (AMD EPYC).", "r²SCAN+rVV10 potentials and edges of a bulk crystal in our DFT code, 2 runs (2 to 14 atoms): 6 to 18 s each on 16 vCPUs (Intel Xeon).", "HSE06 band edges of a bulk crystal in our DFT code, 2 runs (2 to 14 atoms): 4 to 19 s each on 16 vCPUs (AMD EPYC).", "r²SCAN+rVV10 relaxation of a slab in our DFT code, 3 runs (56 to 200 atoms): 85 to 1,413 s each on 16 vCPUs (AMD EPYC, Intel Xeon).", "r²SCAN+rVV10 single point of a slab in our DFT code, 3 runs (56 to 200 atoms): 28 to 240 s each on 16 vCPUs (AMD EPYC)."]}